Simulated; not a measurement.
{"material": "Pca2₁ HfO₂(110) on Aea2 Si₂CN₄(100)", "family": "junctions of semiconductors and insulators", "design": {"substrate": "Si2CN4", "film": "HfO2 Pca2_1", "fit": 1}, "method": "One abrupt interface between two stoichiometric slabs in vacuum, at 0 K, with the film strained to the substrate. Indices are on the axes of each space group's standard setting. Each crystal was relaxed beforehand in r²SCAN+rVV10 in VASP. The learned potential PET-MAD ranked its faces and endings, and with D3 chose the arrangement, and but for magnetic metals and some other magnets set the film's thinning and inner displacements and each slab's far face, which DFT holds as they are. r²SCAN+rVV10 in our DFT code (PAW, 480 eV, dipole correction) relaxed up to 6 Å on each side of the interface, and the same atoms of each slab alone, for up to three pairs of endings. The values are those of the pair with the highest work of separation less the cost of its two cuts, which is the potential's less what the bare slabs gain in DFT. Band edges are those of the unstrained bulk crystals in HSE06, plus any spin–orbit shift from r²SCAN in VASP, lined up by the atoms' potentials in each slab's middle, and followed to the interface along any field there.", "check_against_measurements": {"summary": "The valence offsets were compared with published measurements on 103 pairs, whatever face was measured, and the conduction offsets on 40, many of them derived from measured gaps. They were 0.91 and 0.93 eV off (root mean square). Half of the valence offsets were within 0.38 eV, but 19 missed by over 1 eV, and the worst by 3.9 eV. Sorted afterwards, those with a face that is said to be made neutral by a partly filled plane, or with a warning of a field, did no better than predicting no change, and those with a gap of over 6 eV were about 1.2 eV off. The work and the dipole are unchecked. About a fifth of the library was added after this comparison: most of its magnets, ordered alloys and semimetals, every crystal of over 24 atoms, and those with Pr, Nd or a noble gas.", "properties": {"valence offset": {"bar": "missed, with a mean error in a change of 0.92 eV, against a bar of 0.35 and 1.76 for predicting no change", "least_change_taken_as_resolved": "0.95 eV"}, "conduction offset": {"bar": "missed, with a mean error in a change of 0.70 eV, against a bar of 0.35 and 1.42 for predicting no change", "least_change_taken_as_resolved": "0.95 eV"}}}, "known_limit": "Our DFT code often warns that a k-mesh, which is shifted off Γ, lacks the crystal's symmetry. For 107 bulk crystals with that warning, the HSE06 gaps were within 0.1 eV of VASP's. Its effect on the slabs is untested.", "warnings": ["Nothing tests how far the two crystals would react in time, or whether this interface could be grown. Other faces, endings or oxygen contents can give very different values."], "caution": "Some of these results are doubtful; see the notes after them.", "substrate": {"formula": "Si2CN4", "space_group": "Aea2", "lattice_lengths_A": [5.447, 13.937, 4.835], "face": "(100)", "cells_in_the_ending": 1, "outer_planes_before_relaxing": "SiN, CN₂ at 0.7 Å, SiN at 1.3 Å, SiN at 2.8 Å", "on_the_relaxed_bare_face": "each element's outermost atom lies at a depth of 0.0 Å for N, 0.4 Å for C and 0.5 Å for Si", "hse06_gap_eV": 5.77, "r2scan_rvv10_gap_without_spin_orbit_coupling_eV": 4.9, "spin_orbit_coupling_included": false, "bare_ionisation_energy_eV": 7.69, "bare_electron_affinity_eV": 1.92}, "film": {"formula": "HfO2", "space_group": "Pca2_1", "lattice_lengths_A": [5.223, 5.015, 5.037], "face": "(110)", "cells_in_the_ending": 1, "outer_planes_before_relaxing": "HfO₃, Hf at 0.4 Å, O at 0.9 Å, O at 1.3 Å", "on_the_relaxed_bare_face": "each element's outermost atom lies at a depth of 0.0 Å for O and 0.9 Å for Hf", "note": "The lattice lengths are the unstrained crystal's, and the bare levels the strained film's.", "hse06_gap_eV": 6.04, "r2scan_rvv10_gap_without_spin_orbit_coupling_eV": 4.95, "spin_orbit_coupling_included": true, "bare_ionisation_energy_eV": 7.34, "bare_electron_affinity_eV": 1.3}, "fit": "2 cells of HfO₂(110) on 2 of Si₂CN₄(100), with [001] along [001], in 67.4 Å² and 218 atoms; the film is strained by −3.8% and −4.0% in the plane and +3.0% along its normal", "values": {"valence_offset_eV": -0.74, "conduction_offset_eV": -0.47, "work_of_separation_J_per_m2": 2.2, "shortest_distance_across_A": 1.63, "interface_dipole_eV": -1.09, "alignment": "staggered (type II), with the lower conduction edge in HfO₂ and the higher valence edge in Si₂CN₄"}, "standard_errors": {}, "definitions": {"valence_offset_eV": "The film's valence edge less the substrate's.", "conduction_offset_eV": "The film's conduction edge less the substrate's.", "work_of_separation_J_per_m2": "The energy to part the interface into two relaxed slabs, with the film still strained.", "shortest_distance_across_A": "The shortest distance between an atom of the substrate and one of the film.", "interface_dipole_eV": "How far joining raises the film's levels against the substrate's, from where a common vacuum level puts them."}, "search": ["the learned potential PET-MAD, with D3's dispersion, relaxed 64 placings of 2 pairs of endings, and has a work of separation of 2.26 J/m² for this one", "Si₂CN₄ ends, before relaxing and in one cell of its face, in SiN, CN₂ at 0.7 Å, SiN at 1.3 Å, SiN at 2.8 Å", "HfO₂ ends, before relaxing and in one cell of its face, in HfO₃, Hf at 0.4 Å, O at 0.9 Å, O at 1.3 Å"], "other_endings": ["in the same DFT with HfO₂ ending in O, Hf₂O at 0.6 Å, O₂ at 0.9 Å, HfO₃ at 2.4 Å, which ranks 0.13 J/m² behind: valence offset −0.26 eV, conduction offset +0.01 eV, dipole −0.76 eV and work of separation 1.89 J/m², with a bare ionisation energy of 7.19 eV for HfO₂ and O–Si nearest across (its joined cell's furthest atom, of O, moved 1.59 Å; less sure, for a rearranged joined cell)"], "bonding": "shortest distance across 1.63 Å (O–Si, the film's atom first); contacts within 1.17 times their covalent radii and 0.7 Å of both atoms' shortest: O–Si 3.0 per nm² at 1.63 Å, Hf–N 5.9 per nm² at 2.14–2.75 Å", "structure": {"cell_A": [[4.835, 0.0, 0.0], [0.0, 13.937, 0.0], [0.0, 0.0, 50.4]], "symbols": "N Si N C N Si N N Si N C N Si N N Si N C N Si N N Si N C N Si N N Si N C N Si N N Si N C N Si N N Si N C N Si N N Si N C N Si N N Si N C N Si N N Si N C N Si N N Si N C N Si N N Si N C N Si N N Si N C N Si N N Si N C N Si N O O O Hf Hf O O Hf Hf O O O O O O Hf Hf O O Hf Hf O O O O O O Hf Hf O O Hf Hf O O O O O O Hf Hf O O Hf Hf O O O O O O Hf Hf O O Hf Hf O O O O O O Hf Hf O O Hf Hf O O O O O O Hf Hf O O Hf Hf O O O O O O Hf Hf O O Hf Hf O O O O O O Hf Hf O O Hf Hf O O O O O O Hf Hf O O Hf Hf O O O", "substrate_atoms": 98, "positions_from_the_learned_potential_A": [[4.1, 2.68, 6.97], [2.61, 2.33, 7.47], [1.89, 0.84, 7.4], [2.13, 13.57, 7.43], [4.68, 5.42, 7.46], [4.81, 3.79, 7.99], [1.66, 3.5, 8.26], [4.1, 3.74, 9.6], [2.42, 4.1, 9.72], [2.15, 5.76, 9.91], [4.62, 13.9, 10.2], [4.61, 1.13, 10.49], [0.0, 2.79, 10.83], [1.67, 3.19, 10.99], [4.1, 3.17, 12.34], [2.42, 2.82, 12.5], [2.14, 1.2, 12.88], [2.18, 0.0, 13.02], [4.56, 5.77, 13.16], [0.01, 4.15, 13.55], [1.68, 3.8, 13.7], [4.1, 3.8, 15.06], [2.42, 4.15, 15.22], [2.14, 5.77, 15.6], [4.59, 0.0, 15.74], [4.56, 1.2, 15.89], [0.01, 2.82, 16.27], [1.68, 3.17, 16.42], [4.1, 3.17, 17.79], [2.42, 2.82, 17.94], [2.14, 1.2, 18.33], [2.18, 0.0, 18.47], [4.56, 5.77, 18.61], [0.01, 4.15, 18.99], [1.68, 3.8, 19.15], [4.02, 3.78, 20.47], [2.34, 4.04, 20.72], [2.06, 5.65, 21.25], [4.54, 13.83, 21.11], [4.36, 1.08, 21.08], [4.66, 2.67, 21.59], [1.5, 2.93, 21.8], [3.76, 3.01, 23.04], [2.19, 2.34, 23.32], [2.39, 0.58, 23.45], [2.65, 13.47, 23.98], [0.13, 5.54, 24.2], [4.66, 3.8, 24.24], [1.17, 2.82, 24.56], [1.68, 9.65, 6.97], [0.19, 9.3, 7.47], [4.3, 7.8, 7.4], [4.55, 6.6, 7.43], [2.27, 12.39, 7.46], [2.4, 10.76, 7.99], [4.08, 10.46, 8.26], [1.68, 10.71, 9.6], [0.0, 11.07, 9.72], [4.56, 12.73, 9.91], [2.2, 6.93, 10.2], [2.19, 8.1, 10.49], [2.42, 9.76, 10.83], [4.09, 10.16, 10.99], [1.68, 10.14, 12.34], [0.01, 9.78, 12.5], [4.56, 8.16, 12.88], [4.59, 6.97, 13.02], [2.14, 12.74, 13.16], [2.42, 11.12, 13.55], [4.1, 10.77, 13.7], [1.68, 10.77, 15.06], [0.01, 11.12, 15.22], [4.56, 12.74, 15.6], [2.18, 6.97, 15.74], [2.14, 8.16, 15.89], [2.42, 9.78, 16.27], [4.1, 10.14, 16.42], [1.68, 10.14, 17.79], [0.01, 9.78, 17.94], [4.56, 8.16, 18.33], [4.59, 6.97, 18.47], [2.14, 12.74, 18.61], [2.42, 11.12, 18.99], [4.1, 10.77, 19.15], [1.76, 10.7, 20.52], [0.08, 11.05, 20.66], [4.65, 12.64, 21.16], [2.24, 6.85, 21.2], [2.35, 8.05, 21.17], [2.58, 9.67, 21.66], [4.25, 10.0, 21.83], [1.89, 9.97, 23.23], [0.25, 9.47, 23.25], [0.16, 7.72, 23.14], [0.15, 6.63, 23.62], [3.0, 12.42, 24.55], [2.78, 10.62, 24.6], [4.37, 10.01, 24.64], [3.52, 9.83, 43.43], [0.75, 7.04, 43.37], [1.1, 9.76, 43.28], [2.34, 11.38, 43.01], [2.3, 8.15, 42.95], [3.19, 13.21, 42.88], [0.62, 11.76, 42.01], [4.76, 9.89, 41.59], [4.77, 13.54, 41.53], [3.52, 8.26, 41.23], [2.96, 10.95, 41.19], [1.16, 8.23, 41.17], [3.55, 13.14, 39.73], [0.5, 10.47, 39.67], [1.09, 13.09, 39.62], [2.33, 7.83, 39.45], [2.31, 11.47, 39.3], [2.95, 9.59, 38.74], [0.51, 8.17, 38.42], [4.75, 13.28, 37.81], [4.73, 9.9, 37.66], [3.51, 11.65, 37.52], [2.89, 7.26, 37.48], [1.13, 11.56, 37.45], [3.55, 9.53, 35.97], [0.48, 6.87, 35.94], [1.1, 9.45, 35.9], [2.32, 11.19, 35.76], [2.34, 7.82, 35.61], [2.93, 12.93, 34.99], [0.51, 11.51, 34.7], [4.75, 9.65, 34.08], [4.73, 13.25, 33.94], [3.51, 8.02, 33.79], [2.89, 10.6, 33.75], [1.13, 7.94, 33.72], [3.55, 12.88, 32.24], [0.48, 10.21, 32.21], [1.1, 12.79, 32.18], [2.32, 7.57, 32.03], [2.34, 11.16, 31.88], [2.95, 9.31, 31.28], [0.58, 7.9, 30.94], [4.73, 12.98, 30.36], [4.68, 9.6, 30.15], [3.48, 11.37, 30.03], [3.04, 7.09, 29.98], [1.1, 11.25, 29.97], [3.57, 9.37, 28.32], [0.47, 13.54, 28.49], [1.13, 9.1, 28.48], [2.22, 10.93, 28.24], [2.45, 7.54, 28.02], [2.88, 12.64, 27.5], [0.33, 11.23, 27.23], [0.11, 9.24, 26.54], [4.69, 13.06, 26.59], [3.69, 7.66, 26.42], [2.19, 10.19, 26.05], [1.25, 7.53, 26.27], [3.52, 2.86, 43.43], [0.75, 0.07, 43.37], [1.1, 2.79, 43.28], [2.34, 4.41, 43.01], [2.3, 1.19, 42.95], [3.19, 6.24, 42.88], [0.62, 4.79, 42.01], [4.76, 2.93, 41.59], [4.77, 6.57, 41.53], [3.52, 1.29, 41.23], [2.96, 3.98, 41.19], [1.16, 1.26, 41.17], [3.55, 6.18, 39.73], [0.5, 3.5, 39.67], [1.09, 6.12, 39.62], [2.33, 0.86, 39.45], [2.31, 4.5, 39.3], [2.95, 2.62, 38.74], [0.51, 1.2, 38.42], [4.75, 6.31, 37.81], [4.73, 2.93, 37.66], [3.51, 4.68, 37.52], [2.89, 0.29, 37.48], [1.13, 4.59, 37.45], [3.55, 2.57, 35.97], [0.48, 13.84, 35.94], [1.1, 2.48, 35.9], [2.32, 4.22, 35.76], [2.34, 0.85, 35.61], [2.93, 5.96, 34.99], [0.51, 4.54, 34.7], [4.75, 2.68, 34.08], [4.73, 6.28, 33.94], [3.51, 1.05, 33.79], [2.89, 3.63, 33.75], [1.13, 0.97, 33.72], [3.55, 5.91, 32.24], [0.48, 3.25, 32.21], [1.1, 5.82, 32.18], [2.32, 0.6, 32.03], [2.34, 4.19, 31.88], [2.92, 2.33, 31.24], [0.53, 0.91, 30.96], [4.78, 6.06, 30.35], [4.71, 2.62, 30.21], [3.54, 4.43, 30.17], [2.94, 0.06, 29.98], [1.12, 4.26, 30.05], [3.62, 2.51, 28.36], [0.77, 6.34, 28.5], [1.16, 2.21, 28.46], [2.32, 4.05, 28.45], [2.4, 0.63, 28.08], [3.26, 5.61, 27.7], [1.08, 4.24, 26.92], [0.24, 2.34, 26.52], [0.01, 5.93, 26.53], [3.64, 0.9, 26.45], [3.83, 3.81, 25.64], [1.23, 0.55, 26.27]], "relaxed_positions_A": [[4.1, 2.68, 6.97], [2.61, 2.33, 7.47], [1.89, 0.84, 7.4], [2.13, 13.57, 7.43], [4.68, 5.42, 7.46], [4.81, 3.79, 7.99], [1.66, 3.5, 8.26], [4.1, 3.74, 9.6], [2.42, 4.1, 9.72], [2.15, 5.76, 9.91], [4.62, 13.9, 10.2], [4.61, 1.13, 10.49], [0.0, 2.79, 10.83], [1.67, 3.19, 10.99], [4.1, 3.17, 12.34], [2.42, 2.82, 12.5], [2.14, 1.2, 12.88], [2.18, 0.0, 13.02], [4.56, 5.77, 13.16], [0.01, 4.15, 13.55], [1.68, 3.8, 13.7], [4.1, 3.8, 15.06], [2.42, 4.15, 15.22], [2.14, 5.77, 15.6], [4.59, 0.0, 15.74], [4.56, 1.2, 15.89], [0.01, 2.82, 16.27], [1.68, 3.17, 16.42], [4.1, 3.17, 17.79], [2.42, 2.82, 17.94], [2.14, 1.2, 18.33], [2.18, 0.0, 18.47], [4.56, 5.77, 18.61], [0.01, 4.15, 18.99], [1.68, 3.8, 19.15], [4.03, 3.78, 20.47], [2.34, 4.04, 20.72], [2.05, 5.65, 21.25], [4.52, 13.83, 21.11], [4.35, 1.08, 21.07], [4.66, 2.66, 21.59], [1.51, 2.92, 21.8], [3.77, 3.01, 23.04], [2.19, 2.34, 23.32], [2.41, 0.58, 23.44], [2.65, 13.47, 23.97], [0.15, 5.53, 24.19], [4.67, 3.8, 24.24], [1.17, 2.82, 24.57], [1.68, 9.65, 6.97], [0.19, 9.3, 7.47], [4.3, 7.8, 7.4], [4.55, 6.6, 7.43], [2.27, 12.39, 7.46], [2.4, 10.76, 7.99], [4.08, 10.46, 8.26], [1.68, 10.71, 9.6], [0.0, 11.07, 9.72], [4.56, 12.73, 9.91], [2.2, 6.93, 10.2], [2.19, 8.1, 10.49], [2.42, 9.76, 10.83], [4.09, 10.16, 10.99], [1.68, 10.14, 12.34], [0.01, 9.78, 12.5], [4.56, 8.16, 12.88], [4.59, 6.97, 13.02], [2.14, 12.74, 13.16], [2.42, 11.12, 13.55], [4.1, 10.77, 13.7], [1.68, 10.77, 15.06], [0.01, 11.12, 15.22], [4.56, 12.74, 15.6], [2.18, 6.97, 15.74], [2.14, 8.16, 15.89], [2.42, 9.78, 16.27], [4.1, 10.14, 16.42], [1.68, 10.14, 17.79], [0.01, 9.78, 17.94], [4.56, 8.16, 18.33], [4.59, 6.97, 18.47], [2.14, 12.74, 18.61], [2.42, 11.12, 18.99], [4.1, 10.77, 19.15], [1.76, 10.71, 20.53], [0.08, 11.05, 20.66], [4.63, 12.63, 21.17], [2.23, 6.85, 21.2], [2.34, 8.05, 21.18], [2.58, 9.67, 21.67], [4.25, 9.99, 21.83], [1.89, 9.96, 23.23], [0.24, 9.48, 23.26], [0.15, 7.74, 23.19], [0.15, 6.63, 23.63], [2.96, 12.41, 24.56], [2.78, 10.63, 24.61], [4.37, 10.04, 24.65], [3.53, 9.83, 43.43], [0.75, 7.04, 43.37], [1.11, 9.76, 43.28], [2.35, 11.38, 43.01], [2.3, 8.16, 42.95], [3.19, 13.21, 42.88], [0.63, 11.76, 42.01], [4.76, 9.9, 41.59], [4.78, 13.54, 41.53], [3.52, 8.26, 41.23], [2.97, 10.95, 41.19], [1.17, 8.23, 41.17], [3.56, 13.15, 39.73], [0.51, 10.47, 39.67], [1.1, 13.09, 39.62], [2.34, 7.83, 39.45], [2.32, 11.47, 39.3], [2.95, 9.59, 38.74], [0.52, 8.17, 38.42], [4.76, 13.28, 37.81], [4.74, 9.91, 37.66], [3.52, 11.65, 37.52], [2.9, 7.26, 37.48], [1.14, 11.57, 37.45], [3.55, 9.54, 35.97], [0.48, 6.87, 35.94], [1.11, 9.45, 35.9], [2.32, 11.2, 35.76], [2.34, 7.82, 35.61], [2.94, 12.93, 35.0], [0.52, 11.52, 34.7], [4.76, 9.66, 34.08], [4.74, 13.25, 33.94], [3.52, 8.02, 33.79], [2.9, 10.6, 33.75], [1.14, 7.94, 33.72], [3.55, 12.88, 32.24], [0.48, 10.22, 32.21], [1.11, 12.8, 32.18], [2.32, 7.57, 32.03], [2.34, 11.17, 31.88], [2.95, 9.31, 31.27], [0.56, 7.9, 30.96], [4.74, 12.98, 30.36], [4.7, 9.6, 30.15], [3.49, 11.37, 30.04], [3.03, 7.07, 29.98], [1.11, 11.26, 29.97], [3.58, 9.36, 28.32], [0.47, 13.56, 28.5], [1.14, 9.09, 28.49], [2.23, 10.93, 28.25], [2.45, 7.54, 28.03], [2.88, 12.64, 27.5], [0.32, 11.23, 27.26], [0.1, 9.24, 26.55], [4.69, 13.06, 26.59], [3.7, 7.66, 26.42], [2.19, 10.19, 26.06], [1.25, 7.53, 26.27], [3.53, 2.86, 43.43], [0.75, 0.07, 43.37], [1.11, 2.79, 43.28], [2.35, 4.41, 43.01], [2.3, 1.19, 42.95], [3.19, 6.24, 42.88], [0.63, 4.79, 42.01], [4.76, 2.93, 41.59], [4.78, 6.57, 41.53], [3.52, 1.3, 41.23], [2.97, 3.98, 41.19], [1.17, 1.26, 41.17], [3.56, 6.18, 39.73], [0.51, 3.5, 39.67], [1.1, 6.12, 39.62], [2.34, 0.86, 39.45], [2.32, 4.5, 39.3], [2.95, 2.63, 38.74], [0.52, 1.2, 38.42], [4.76, 6.31, 37.81], [4.74, 2.94, 37.66], [3.52, 4.68, 37.52], [2.9, 0.29, 37.48], [1.14, 4.6, 37.45], [3.55, 2.57, 35.97], [0.48, 13.84, 35.94], [1.11, 2.48, 35.9], [2.32, 4.23, 35.76], [2.34, 0.85, 35.61], [2.94, 5.96, 35.0], [0.52, 4.55, 34.7], [4.76, 2.69, 34.08], [4.74, 6.28, 33.94], [3.52, 1.06, 33.79], [2.9, 3.63, 33.75], [1.14, 0.97, 33.72], [3.55, 5.91, 32.24], [0.48, 3.25, 32.21], [1.11, 5.83, 32.18], [2.32, 0.6, 32.03], [2.34, 4.2, 31.88], [2.92, 2.33, 31.23], [0.51, 0.91, 30.98], [4.78, 6.06, 30.35], [4.72, 2.62, 30.21], [3.55, 4.43, 30.18], [2.93, 0.05, 29.99], [1.12, 4.27, 30.06], [3.62, 2.51, 28.38], [0.76, 6.35, 28.5], [1.16, 2.21, 28.47], [2.32, 4.05, 28.46], [2.4, 0.63, 28.1], [3.26, 5.61, 27.7], [1.08, 4.24, 26.94], [0.24, 2.34, 26.53], [0.01, 5.92, 26.52], [3.64, 0.9, 26.47], [3.83, 3.81, 25.64], [1.23, 0.55, 26.28]], "largest_force_eV_per_A": 0.059}, "notes_on_the_results": {"warnings": ["In the slab of HfO₂, the elements' potentials have shifted from the bulk's by amounts that differ by 0.42 eV, and their mean places its edges.", "The joined cell has rearranged, moving an atom of O in HfO₂ by 1.2 Å, and another search could end elsewhere.", "Alone, the slab of HfO₂ has rearranged, moving an atom of O by 1.5 Å. Its bare levels are that slab's, and the work is measured against it."]}, "run_times": ["structure search with the learned potential PET-MAD and D3 (218 atoms): 956 s on 16 vCPUs (AMD EPYC).", "r²SCAN+rVV10 potentials and edges of a bulk crystal in our DFT code, 2 runs (12 to 14 atoms): 5 to 10 s each on 16 vCPUs (AMD EPYC, Intel Xeon).", "HSE06 band edges of a bulk crystal in our DFT code, 2 runs (12 to 14 atoms): 11 to 16 s each on 16 vCPUs (AMD EPYC).", "r²SCAN+rVV10 relaxation of a slab in our DFT code, 5 runs (98 to 218 atoms): 151 to 1,309 s each on 16 vCPUs (AMD EPYC, Intel Xeon).", "r²SCAN+rVV10 single point of a slab in our DFT code, 5 runs (98 to 218 atoms): 27 to 403 s each on 16 vCPUs (AMD EPYC, Intel Xeon)."]}